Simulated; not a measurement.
{"material": "R-3m RbErS₂(10-14) on I4₁/amd ScPO₄(110)", "family": "junctions of semiconductors and insulators", "design": {"substrate": "ScPO4", "film": "RbErS2", "fit": 1}, "method": "One abrupt interface between two stoichiometric slabs in vacuum, at 0 K, with the film strained to the substrate. Indices are on the axes of each space group's standard setting. Each crystal was relaxed beforehand in r²SCAN+rVV10 in VASP. The learned potential PET-MAD ranked its faces and endings, and with D3 chose the arrangement, and but for magnetic metals and some other magnets set the film's thinning and inner displacements and each slab's far face, which DFT holds as they are. r²SCAN+rVV10 in our DFT code (PAW, 480 eV, dipole correction) relaxed up to 6 Å on each side of the interface, and the same atoms of each slab alone, for up to three pairs of endings. The values are those of the pair with the highest work of separation less the cost of its two cuts, which is the potential's less what the bare slabs gain in DFT. Band edges are those of the unstrained bulk crystals in HSE06, plus any spin–orbit shift from r²SCAN in VASP, lined up by the atoms' potentials in each slab's middle, and followed to the interface along any field there.", "check_against_measurements": {"summary": "The valence offsets were compared with published measurements on 103 pairs, whatever face was measured, and the conduction offsets on 40, many of them derived from measured gaps. They were 0.91 and 0.93 eV off (root mean square). Half of the valence offsets were within 0.38 eV, but 19 missed by over 1 eV, and the worst by 3.9 eV. Sorted afterwards, those with a face that is said to be made neutral by a partly filled plane, or with a warning of a field, did no better than predicting no change, and those with a gap of over 6 eV were about 1.2 eV off. The work and the dipole are unchecked. About a fifth of the library was added after this comparison: most of its magnets, ordered alloys and semimetals, every crystal of over 24 atoms, and those with Pr, Nd or a noble gas.", "properties": {"valence offset": {"bar": "missed, with a mean error in a change of 0.92 eV, against a bar of 0.35 and 1.76 for predicting no change", "least_change_taken_as_resolved": "0.95 eV"}, "conduction offset": {"bar": "missed, with a mean error in a change of 0.70 eV, against a bar of 0.35 and 1.42 for predicting no change", "least_change_taken_as_resolved": "0.95 eV"}}}, "known_limit": "Where our DFT code holds a lanthanide's 4f shell in the core, it uses pslibrary's PAW files with an added f projector. That projector was set by agreement with VASP, so a repeat in VASP isn't wholly independent.", "warnings": ["The 4f electrons of Er are held in the core, as for a trivalent atom, by pslibrary's PAW files with an added f projector that was set by agreement with VASP.", "Nothing tests how far the two crystals would react in time, or whether this interface could be grown. Other faces, endings or oxygen contents can give very different values."], "substrate": {"formula": "ScPO4", "space_group": "I4_1/amd", "lattice_lengths_A": [6.562, 6.562, 5.797], "face": "(110)", "cells_in_the_ending": 1, "outer_planes_before_relaxing": "O₂, ScP at 0.8 Å, O₂ at 1.7 Å, O₂ at 2.3 Å", "on_the_relaxed_bare_face": "each element's outermost atom lies at a depth of 0.0 Å for O, 0.8 Å for P and 1.0 Å for Sc", "hse06_gap_eV": 6.71, "r2scan_rvv10_gap_without_spin_orbit_coupling_eV": 5.22, "spin_orbit_coupling_included": false, "bare_ionisation_energy_eV": 9.3, "bare_electron_affinity_eV": 2.59}, "film": {"formula": "RbErS2", "space_group": "R-3m", "lattice_lengths_A": [3.999, 3.999, 22.825], "face": "(10-14)", "cells_in_the_ending": 1, "outer_planes_before_relaxing": "RbErS, S at 0.5 Å, RbErS at 3.1 Å", "on_the_relaxed_bare_face": "each element's outermost atom lies at a depth of 0.0 Å for Rb, 0.1 Å for S and 0.5 Å for Er", "note": "The lattice lengths are the unstrained crystal's, and the bare levels the strained film's.", "hse06_gap_eV": 3.16, "r2scan_rvv10_gap_without_spin_orbit_coupling_eV": 2.63, "spin_orbit_coupling_included": true, "bare_ionisation_energy_eV": 5.18, "bare_electron_affinity_eV": 2.02}, "fit": "3 cells of RbErS₂(10-14) on 4 of ScPO₄(110), with [20-2-1] along [1-10], in 107.6 Å² and 276 atoms; the film is strained by +4.3% and −3.4% in the plane and −0.3% along its normal", "values": {"valence_offset_eV": 3.31, "conduction_offset_eV": -0.23, "work_of_separation_J_per_m2": 0.39, "shortest_distance_across_A": 2.49, "interface_dipole_eV": -0.81, "alignment": "straddling (type I), with the lower conduction edge in RbErS₂ and the higher valence edge in RbErS₂"}, "standard_errors": {}, "definitions": {"valence_offset_eV": "The film's valence edge less the substrate's.", "conduction_offset_eV": "The film's conduction edge less the substrate's.", "work_of_separation_J_per_m2": "The energy to part the interface into two relaxed slabs, with the film still strained.", "shortest_distance_across_A": "The shortest distance between an atom of the substrate and one of the film.", "interface_dipole_eV": "How far joining raises the film's levels against the substrate's, from where a common vacuum level puts them."}, "search": ["the learned potential PET-MAD, with D3's dispersion, relaxed 32 placings, and has a work of separation of 0.48 J/m² for this one", "ScPO₄ ends, before relaxing and in one cell of its face, in O₂, ScP at 0.8 Å, O₂ at 1.7 Å, O₂ at 2.3 Å", "RbErS₂ ends, before relaxing and in one cell of its face, in RbErS, S at 0.5 Å, RbErS at 3.1 Å", "the potential has no spin, and was given Y in place of Er"], "other_endings": [], "bonding": "shortest distance across 2.49 Å (S–Sc, the film's atom first); contacts within 1.17 times their covalent radii and 0.7 Å of both atoms' shortest: S–Sc 0.9 per nm² at 2.49 Å, Er–O 2.8 per nm² at 2.49–2.94 Å, Rb–O 4.6 per nm² at 2.78–3.24 Å, Rb–Sc 0.9 per nm² at 3.59 Å", "structure": {"cell_A": [[-7.871, 4.917, 0.0], [-6.143, -9.834, 0.0], [0.0, 0.0, 51.84]], "symbols": "O O Sc P O O O O Sc P O O O O Sc P O O O O Sc P O O O O Sc P O O O O Sc P O O O O Sc P O O O O Sc P O O O O Sc P O O O O Sc P O O O O Sc P O O O O Sc P O O O O Sc P O O O O Sc P O O O O Sc P O O O O Sc P O O O O Sc P O O O O Sc P O O O O Sc P O O O O Sc P O O O O Sc P O O O O Sc P O O O O Sc P O O O O Sc P O O O O Sc P O O O O Sc P O O O O Sc P O O O O Sc P O O O O Sc P O O O O Sc P O O O O Sc P O O O O Sc P O O S Rb Er S S Rb Er S S Rb Er S S Rb Er S S Rb Er S S Rb Er S S Rb Er S S Rb Er S S Rb Er S S Rb Er S S Rb Er S S Rb Er S S Rb Er S S Rb Er S S Rb Er S S Rb Er S S Rb Er S S Rb Er S S Rb Er S S Rb Er S S Rb Er S", "substrate_atoms": 192, "positions_from_the_learned_potential_A": [[-4.29, -3.78, 6.57], [-9.71, -1.15, 6.56], [-5.81, -4.92, 7.59], [-9.74, -2.46, 7.35], [-5.55, -2.73, 8.24], [-8.47, -2.18, 8.25], [-7.3, -4.56, 8.97], [-6.72, -0.35, 8.98], [-7.01, -2.46, 9.76], [-8.54, -4.92, 9.81], [-8.72, -3.65, 10.65], [-5.29, -1.27, 10.64], [-8.02, -1.27, 11.27], [-5.99, -3.65, 11.27], [-9.74, -2.46, 12.11], [-5.81, -4.92, 12.11], [-9.43, -0.38, 12.95], [-4.58, -4.54, 12.95], [-5.78, -2.08, 13.6], [-8.23, -2.84, 13.6], [-8.54, -4.92, 14.43], [-7.01, -2.46, 14.43], [-7.2, -1.19, 15.27], [-6.81, -3.73, 15.27], [-4.08, -3.73, 15.92], [-9.94, -1.19, 15.92], [-5.81, -4.92, 16.75], [-9.74, -2.46, 16.75], [-5.5, -2.84, 17.59], [-8.52, -2.08, 17.59], [-7.32, -4.54, 18.24], [-6.7, -0.38, 18.24], [-7.01, -2.46, 19.08], [-8.54, -4.92, 19.08], [-8.71, -3.64, 19.92], [-5.29, -1.27, 19.94], [-8.08, -1.25, 20.62], [-5.93, -3.68, 20.59], [-9.78, -2.44, 21.45], [-5.75, -4.94, 21.44], [-9.53, -0.33, 22.32], [-4.56, -4.58, 22.34], [-5.75, -2.16, 22.89], [-8.28, -2.74, 22.95], [-8.55, -4.94, 23.53], [-6.99, -2.48, 23.8], [-6.93, -1.21, 24.67], [-7.01, -3.81, 24.58], [-6.69, 1.14, 6.57], [-4.24, -1.15, 6.56], [-8.21, -0.0, 7.59], [-4.27, -2.46, 7.35], [-7.95, 2.19, 8.24], [-3.0, -2.18, 8.25], [-9.7, 0.35, 8.97], [-1.25, -0.35, 8.98], [-1.54, -2.46, 9.76], [-3.07, -4.92, 9.81], [-3.25, -3.65, 10.65], [-7.69, 3.64, 10.64], [-2.55, -1.27, 11.27], [-8.39, 1.27, 11.27], [-4.27, -2.46, 12.11], [-8.21, 0.0, 12.11], [-3.96, -0.38, 12.95], [-6.98, 0.38, 12.95], [-8.18, 2.84, 13.6], [-2.76, -2.84, 13.6], [-3.07, -4.92, 14.43], [-1.54, -2.46, 14.43], [-1.73, -1.19, 15.27], [-9.21, 1.19, 15.27], [-6.47, 1.19, 15.92], [-4.47, -1.19, 15.92], [-8.21, -0.0, 16.75], [-4.27, -2.46, 16.75], [-7.9, 2.08, 17.59], [-3.05, -2.08, 17.59], [-9.72, 0.38, 18.24], [-1.23, -0.38, 18.24], [-1.54, -2.46, 19.08], [-3.07, -4.92, 19.08], [-3.26, -3.65, 19.93], [-7.7, 3.65, 19.93], [-2.56, -1.26, 20.55], [-8.45, 1.28, 20.6], [-4.26, -2.48, 21.38], [-8.31, 0.01, 21.45], [-3.96, -0.35, 22.22], [-7.05, 0.38, 22.28], [-8.1, 2.86, 22.85], [-2.73, -2.67, 22.98], [-3.17, -4.58, 23.96], [-9.3, 2.54, 23.77], [-1.42, -1.11, 24.65], [-9.16, 1.3, 24.65], [-7.36, -8.69, 6.57], [-6.64, 3.77, 6.56], [-2.74, -0.0, 7.59], [-6.67, 2.46, 7.35], [-8.62, -7.65, 8.24], [-5.4, 2.74, 8.25], [-4.23, 0.35, 8.97], [-9.79, -5.27, 8.98], [-10.08, -7.37, 9.76], [-5.47, 0.0, 9.81], [-5.65, 1.27, 10.65], [-8.36, -6.19, 10.64], [-11.09, -6.19, 11.27], [-2.92, 1.27, 11.27], [-6.67, 2.46, 12.11], [-2.74, 0.0, 12.11], [-12.5, -5.3, 12.95], [-1.51, 0.38, 12.95], [-8.85, -7.0, 13.6], [-5.16, 2.08, 13.6], [-5.47, 0.0, 14.43], [-10.08, -7.38, 14.43], [-10.27, -6.11, 15.27], [-3.74, 1.19, 15.27], [-7.15, -8.64, 15.92], [-6.87, 3.73, 15.92], [-2.74, 0.0, 16.75], [-6.67, 2.46, 16.75], [-8.57, -7.76, 17.59], [-5.44, 2.84, 17.59], [-4.24, 0.38, 18.24], [-9.77, -5.3, 18.24], [-3.94, 2.46, 19.08], [-5.47, 0.0, 19.08], [-5.67, 1.25, 19.94], [-8.35, -6.18, 19.93], [-11.14, -6.19, 20.49], [-2.92, 1.28, 20.55], [-6.67, 2.46, 21.34], [-2.73, 0.01, 21.36], [-12.45, -5.23, 22.23], [-1.5, 0.37, 22.2], [-8.8, -7.15, 22.99], [-5.19, 2.16, 22.82], [-5.5, -0.02, 23.49], [-3.99, 2.47, 23.78], [-10.15, -6.03, 24.54], [-4.12, 1.21, 24.67], [-9.76, -3.78, 6.57], [-7.31, -6.06, 6.56], [-11.28, -4.92, 7.59], [-7.34, -7.38, 7.35], [-11.02, -2.73, 8.24], [-6.07, -7.1, 8.25], [-12.77, -4.56, 8.97], [-4.32, -5.27, 8.98], [-4.61, -7.37, 9.76], [-0.0, 0.0, 9.81], [-6.32, -8.56, 10.65], [-10.76, -1.27, 10.64], [-5.62, -6.19, 11.27], [-11.47, -3.65, 11.27], [-7.34, -7.38, 12.11], [-11.28, -4.92, 12.11], [-7.03, -5.3, 12.95], [-10.05, -4.54, 12.95], [-11.25, -2.08, 13.6], [-5.83, -7.76, 13.6], [-6.14, -9.83, 14.43], [-4.61, -7.38, 14.43], [-4.8, -6.11, 15.27], [-12.28, -3.73, 15.27], [-9.55, -3.73, 15.92], [-7.54, -6.11, 15.92], [-11.28, -4.92, 16.75], [-7.34, -7.38, 16.75], [-10.97, -2.84, 17.59], [-6.12, -7.0, 17.59], [-12.79, -4.54, 18.24], [-4.3, -5.3, 18.24], [-4.61, -7.38, 19.08], [-6.14, -9.83, 19.08], [-6.32, -8.57, 19.94], [-10.76, -1.25, 19.94], [-5.57, -6.22, 20.62], [-11.43, -3.64, 20.52], [-7.32, -7.37, 21.41], [-11.25, -4.92, 21.33], [-7.03, -5.29, 22.23], [-9.94, -4.65, 22.09], [-11.2, -2.58, 23.04], [-5.87, -7.63, 23.06], [-6.12, -9.8, 23.54], [-12.43, -2.58, 23.94], [-4.35, -6.22, 24.79], [-12.7, -3.85, 24.84], [-9.22, -4.73, 45.24], [-5.83, -4.57, 45.28], [-9.72, -2.14, 44.81], [-12.4, -2.74, 44.86], [-11.88, -5.34, 42.16], [-8.52, -5.16, 42.08], [-12.52, -2.66, 42.09], [-5.25, -4.93, 41.9], [-12.52, -2.68, 39.29], [-9.17, -2.46, 39.08], [-5.23, -4.91, 39.08], [-7.87, -5.5, 38.87], [-7.26, -8.24, 36.34], [-11.78, -3.1, 36.13], [-7.85, -5.56, 36.13], [-8.44, -2.87, 35.92], [-7.82, -5.61, 33.39], [-4.48, -5.39, 33.18], [-8.41, -2.93, 33.18], [-11.05, -3.52, 32.97], [-10.45, -6.2, 30.44], [-7.16, -6.02, 30.24], [-11.03, -3.53, 30.19], [-3.84, -5.75, 30.02], [-11.03, -3.51, 27.52], [-9.8, -6.68, 27.22], [-5.87, -9.0, 27.36], [-6.52, -6.4, 27.2], [-7.17, -1.45, 45.24], [-3.78, -1.29, 45.28], [-7.67, 1.14, 44.81], [-10.35, 0.54, 44.86], [-9.83, -2.06, 42.16], [-6.47, -1.88, 42.08], [-10.48, 0.62, 42.09], [-3.2, -1.65, 41.9], [-10.47, 0.6, 39.29], [-7.12, 0.82, 39.08], [-3.19, -1.63, 39.08], [-5.83, -2.23, 38.87], [-5.21, -4.97, 36.34], [-9.74, 0.18, 36.13], [-5.8, -2.28, 36.13], [-6.39, 0.41, 35.92], [-5.78, -2.33, 33.39], [-2.43, -2.11, 33.18], [-6.37, 0.35, 33.18], [-9.0, -0.24, 32.97], [-8.37, -2.92, 30.43], [-5.07, -2.68, 30.06], [-9.04, -0.24, 30.13], [-1.76, -2.53, 29.93], [-9.1, -0.27, 27.45], [-7.75, -3.23, 27.18], [-3.91, -5.87, 27.24], [-4.07, -3.37, 26.04], [-5.12, 1.83, 45.24], [-7.88, -7.85, 45.28], [-11.76, -5.41, 44.81], [-8.31, 3.82, 44.86], [-7.78, 1.21, 42.16], [-4.42, 1.39, 42.08], [-8.43, 3.9, 42.09], [-7.29, -8.2, 41.9], [-8.42, 3.87, 39.29], [-11.22, -5.73, 39.08], [-7.28, -8.19, 39.08], [-3.78, 1.05, 38.87], [-3.16, -1.69, 36.34], [-7.69, 3.45, 36.13], [-3.75, 1.0, 36.13], [-10.49, -6.15, 35.92], [-3.73, 0.94, 33.39], [-6.53, -8.66, 33.18], [-10.46, -6.2, 33.18], [-6.96, 3.04, 32.97], [-6.34, 0.35, 30.38], [-2.99, 0.57, 30.27], [-6.97, 3.0, 30.13], [-5.81, -9.08, 30.08], [-6.93, 3.07, 27.37], [-5.72, 0.03, 27.07], [-1.64, -2.49, 27.01], [-2.28, 0.09, 27.33]], "relaxed_positions_A": [[-4.29, -3.78, 6.57], [-9.71, -1.15, 6.56], [-5.81, -4.92, 7.59], [-9.74, -2.46, 7.35], [-5.55, -2.73, 8.24], [-8.47, -2.18, 8.25], [-7.3, -4.56, 8.97], [-6.72, -0.35, 8.98], [-7.01, -2.46, 9.76], [-8.54, -4.92, 9.81], [-8.72, -3.65, 10.65], [-5.29, -1.27, 10.64], [-8.02, -1.27, 11.27], [-5.99, -3.65, 11.27], [-9.74, -2.46, 12.11], [-5.81, -4.92, 12.11], [-9.43, -0.38, 12.95], [-4.58, -4.54, 12.95], [-5.78, -2.08, 13.6], [-8.23, -2.84, 13.6], [-8.54, -4.92, 14.43], [-7.01, -2.46, 14.43], [-7.2, -1.19, 15.27], [-6.81, -3.73, 15.27], [-4.08, -3.73, 15.92], [-9.94, -1.19, 15.92], [-5.81, -4.92, 16.75], [-9.74, -2.46, 16.75], [-5.5, -2.84, 17.59], [-8.52, -2.08, 17.59], [-7.32, -4.54, 18.24], [-6.7, -0.38, 18.24], [-7.01, -2.46, 19.08], [-8.54, -4.92, 19.08], [-8.71, -3.63, 19.91], [-5.28, -1.27, 19.92], [-8.06, -1.25, 20.58], [-5.94, -3.67, 20.57], [-9.78, -2.42, 21.45], [-5.76, -4.93, 21.43], [-9.5, -0.33, 22.29], [-4.56, -4.57, 22.33], [-5.75, -2.16, 22.88], [-8.28, -2.73, 22.92], [-8.54, -4.93, 23.55], [-7.0, -2.46, 23.78], [-6.95, -1.18, 24.63], [-7.03, -3.79, 24.57], [-6.69, 1.14, 6.57], [-4.24, -1.15, 6.56], [-8.21, -0.0, 7.59], [-4.27, -2.46, 7.35], [-7.95, 2.19, 8.24], [-3.0, -2.18, 8.25], [-9.7, 0.35, 8.97], [-1.25, -0.35, 8.98], [-1.54, -2.46, 9.76], [-3.07, -4.92, 9.81], [-3.25, -3.65, 10.65], [-7.69, 3.64, 10.64], [-2.55, -1.27, 11.27], [-8.39, 1.27, 11.27], [-4.27, -2.46, 12.11], [-8.21, 0.0, 12.11], [-3.96, -0.38, 12.95], [-6.98, 0.38, 12.95], [-8.18, 2.84, 13.6], [-2.76, -2.84, 13.6], [-3.07, -4.92, 14.43], [-1.54, -2.46, 14.43], [-1.73, -1.19, 15.27], [-9.21, 1.19, 15.27], [-6.47, 1.19, 15.92], [-4.47, -1.19, 15.92], [-8.21, 0.0, 16.75], [-4.27, -2.46, 16.75], [-7.9, 2.08, 17.59], [-3.05, -2.08, 17.59], [-9.72, 0.38, 18.24], [-1.23, -0.38, 18.24], [-1.54, -2.46, 19.08], [-3.07, -4.92, 19.08], [-3.26, -3.64, 19.92], [-7.69, 3.65, 19.92], [-2.55, -1.27, 20.53], [-8.44, 1.29, 20.57], [-4.25, -2.48, 21.4], [-8.29, 0.01, 21.43], [-3.95, -0.36, 22.21], [-7.01, 0.39, 22.23], [-8.09, 2.83, 22.86], [-2.74, -2.69, 22.95], [-3.19, -4.56, 24.04], [-9.32, 2.56, 23.77], [-1.49, -1.04, 24.56], [-9.21, 1.35, 24.69], [-7.36, -8.69, 6.57], [-6.64, 3.77, 6.56], [-2.74, -0.0, 7.59], [-6.67, 2.46, 7.35], [-8.62, -7.65, 8.24], [-5.4, 2.74, 8.25], [-4.23, 0.35, 8.97], [-9.79, -5.27, 8.98], [-10.08, -7.37, 9.76], [-5.47, 0.0, 9.81], [-5.65, 1.27, 10.65], [-8.36, -6.19, 10.64], [-11.09, -6.19, 11.27], [-2.92, 1.27, 11.27], [-6.67, 2.46, 12.11], [-2.74, 0.0, 12.11], [-12.5, -5.3, 12.95], [-1.51, 0.38, 12.95], [-8.85, -7.0, 13.6], [-5.16, 2.08, 13.6], [-5.47, 0.0, 14.43], [-10.08, -7.38, 14.43], [-10.27, -6.11, 15.27], [-3.74, 1.19, 15.27], [-7.15, -8.64, 15.92], [-6.87, 3.73, 15.92], [-2.74, 0.0, 16.75], [-6.67, 2.46, 16.75], [-8.57, -7.76, 17.59], [-5.44, 2.84, 17.59], [-4.24, 0.38, 18.24], [-9.77, -5.3, 18.24], [-3.94, 2.46, 19.08], [-5.47, 0.0, 19.08], [-5.67, 1.27, 19.92], [-8.34, -6.19, 19.92], [-11.12, -6.19, 20.48], [-2.93, 1.28, 20.53], [-6.67, 2.47, 21.36], [-2.73, 0.01, 21.35], [-12.47, -5.24, 22.19], [-1.47, 0.38, 22.16], [-8.79, -7.15, 22.96], [-5.18, 2.17, 22.81], [-5.49, -0.0, 23.51], [-3.98, 2.47, 23.77], [-10.14, -6.02, 24.52], [-4.11, 1.21, 24.64], [-9.76, -3.78, 6.57], [-7.31, -6.06, 6.56], [-11.28, -4.92, 7.59], [-7.34, -7.38, 7.35], [-11.02, -2.73, 8.24], [-6.07, -7.1, 8.25], [-12.77, -4.56, 8.97], [-4.32, -5.27, 8.98], [-4.61, -7.37, 9.76], [-0.0, 0.0, 9.81], [-6.32, -8.56, 10.65], [-10.76, -1.27, 10.64], [-5.62, -6.19, 11.27], [-11.47, -3.65, 11.27], [-7.34, -7.38, 12.11], [-11.28, -4.92, 12.11], [-7.03, -5.3, 12.95], [-10.05, -4.54, 12.95], [-11.25, -2.08, 13.6], [-5.83, -7.76, 13.6], [-6.14, -9.83, 14.43], [-4.61, -7.38, 14.43], [-4.8, -6.11, 15.27], [-12.28, -3.73, 15.27], [-9.55, -3.73, 15.92], [-7.54, -6.11, 15.92], [-11.28, -4.92, 16.75], [-7.34, -7.38, 16.75], [-10.97, -2.84, 17.59], [-6.12, -7.0, 17.59], [-12.79, -4.54, 18.24], [-4.3, -5.3, 18.24], [-4.61, -7.38, 19.08], [-6.14, -9.83, 19.08], [-6.33, -8.56, 19.92], [-10.76, -1.26, 19.92], [-5.57, -6.21, 20.6], [-11.43, -3.65, 20.49], [-7.32, -7.37, 21.42], [-11.24, -4.92, 21.32], [-7.04, -5.29, 22.21], [-9.95, -4.64, 22.1], [-11.23, -2.52, 22.95], [-5.88, -7.62, 23.04], [-6.12, -9.8, 23.55], [-12.42, -2.58, 23.89], [-4.33, -6.25, 24.78], [-12.62, -3.88, 24.72], [-9.33, -4.77, 45.14], [-5.95, -4.61, 45.18], [-9.83, -2.18, 44.71], [-12.52, -2.78, 44.76], [-12.0, -5.39, 42.06], [-8.64, -5.21, 41.98], [-12.64, -2.7, 41.99], [-5.36, -4.97, 41.8], [-12.63, -2.72, 39.19], [-9.29, -2.5, 38.98], [-5.35, -4.95, 38.98], [-7.99, -5.55, 38.77], [-7.38, -8.29, 36.24], [-11.9, -3.14, 36.03], [-7.96, -5.6, 36.03], [-8.56, -2.92, 35.82], [-7.94, -5.66, 33.29], [-4.6, -5.43, 33.08], [-8.53, -2.97, 33.08], [-11.17, -3.56, 32.86], [-10.58, -6.24, 30.35], [-7.27, -6.05, 30.16], [-11.13, -3.58, 30.15], [-3.93, -5.82, 29.93], [-11.17, -3.58, 27.47], [-9.89, -6.76, 27.19], [-6.0, -9.07, 27.43], [-6.58, -6.5, 27.07], [-7.29, -1.49, 45.14], [-3.9, -1.33, 45.18], [-7.78, 1.1, 44.71], [-10.47, 0.49, 44.76], [-9.95, -2.11, 42.06], [-6.59, -1.93, 41.98], [-10.59, 0.58, 41.99], [-3.32, -1.69, 41.8], [-10.59, 0.55, 39.19], [-7.24, 0.78, 38.98], [-3.3, -1.68, 38.98], [-5.94, -2.27, 38.77], [-5.33, -5.01, 36.24], [-9.85, 0.13, 36.03], [-5.92, -2.32, 36.03], [-6.51, 0.36, 35.82], [-5.89, -2.38, 33.29], [-2.55, -2.15, 33.08], [-6.48, 0.31, 33.08], [-9.12, -0.28, 32.86], [-8.5, -2.95, 30.35], [-5.17, -2.72, 30.05], [-9.13, -0.3, 30.09], [-1.82, -2.6, 29.84], [-9.21, -0.35, 27.39], [-7.88, -3.31, 27.18], [-3.98, -5.96, 27.23], [-4.14, -3.42, 26.04], [-5.24, 1.78, 45.14], [-7.99, -7.89, 45.18], [-11.88, -5.46, 44.71], [-8.42, 3.77, 44.76], [-7.9, 1.17, 42.06], [-4.54, 1.35, 41.98], [-8.54, 3.85, 41.99], [-7.41, -8.25, 41.8], [-8.54, 3.83, 39.19], [-11.34, -5.78, 38.98], [-7.4, -8.23, 38.98], [-3.89, 1.01, 38.77], [-3.28, -1.73, 36.24], [-7.81, 3.41, 36.03], [-3.87, 0.96, 36.03], [-10.6, -6.19, 35.82], [-3.85, 0.9, 33.29], [-6.64, -8.71, 33.08], [-10.58, -6.25, 33.08], [-7.07, 2.99, 32.86], [-6.47, 0.31, 30.3], [-3.11, 0.52, 30.23], [-7.05, 2.95, 30.12], [-5.9, -9.15, 30.04], [-7.03, 3.04, 27.29], [-5.84, -0.02, 27.09], [-1.71, -2.56, 27.08], [-2.37, -0.0, 27.28]], "largest_force_eV_per_A": 0.055}, "run_times": ["structure search with the learned potential PET-MAD and D3 (276 atoms): 766 s on 16 vCPUs (AMD EPYC).", "r²SCAN+rVV10 potentials and edges of a bulk crystal in our DFT code, 2 runs (4 to 12 atoms): 5 to 11 s each on 16 vCPUs (AMD EPYC, Intel Xeon).", "HSE06 band edges of a bulk crystal in our DFT code (12 atoms): 14 s on 16 vCPUs (AMD EPYC).", "HSE06 band edges of a bulk crystal in our DFT code (4 atoms): 19 s on 16 vCPUs (AMD EPYC).", "r²SCAN+rVV10 relaxation of a slab in our DFT code, 3 runs (84 to 276 atoms): 174 to 2,292 s each on 16 vCPUs (Intel Xeon).", "r²SCAN+rVV10 single point of a slab in our DFT code, 3 runs (84 to 276 atoms): 34 to 259 s each on 16 vCPUs (Intel Xeon)."]}